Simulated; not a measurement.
{"material": "Pm-3m LaSn₃(111) on P-3m1 GeSb₄Te₇(0001)", "family": "metals on semiconductors and insulators", "design": {"substrate": "GeSb4Te7", "film": "LaSn3", "fit": 1}, "method": "Our DFT code. r²SCAN+rVV10 with PAW at 480 eV and a dipole correction, on two stoichiometric slabs that meet at one interface, in vacuum. A metal's slab is about 12 Å thick, and another's about 18 to 22 Å, or less in the densest crystals. The learned potential PET-MAD, with D3, thins the strained film, relaxes each slab's far face, and searches the placings of a few stored endings. It moves a magnetic metal, and some other magnets, only as a whole, and those thin as a usual metal does. For up to three pairs of endings, DFT then relaxes up to 6 Å on each side of the interface, with the rest of the film rigid, and the same atoms of each slab alone. The values are those of the pair with the highest work of separation less the cost of its two cuts, which is the potential's less what the bare slabs gain in DFT. Band edges are the unstrained bulk crystals' in HSE06, plus spin–orbit shifts from r²SCAN in VASP where an element is as heavy as Cu (in a magnet, only with Se, Br, Te or I). They are lined up by the atoms' potentials in each slab's middle, and followed to the interface along any field there. Where a metal's carriers enter r²SCAN's own bands, they are read just behind the relaxed atoms. The crystals were relaxed once beforehand in VASP's r²SCAN+rVV10, and PET-MAD ranked their faces.", "check_against_measurements": {"summary": "The barriers were compared with published measurements on 249 pairs, whatever face was measured and with a pair's two barriers related by its measured gap, and were 0.45 eV off for electrons and 0.53 for holes (root mean square), with the largest misses on wide gaps. Their differences between two substrates under one metal beat predicting none, though for electrons only narrowly without the gaps of over 5 eV, but those between two metals on one substrate didn't: they were 0.44 eV off against 0.38, though 70% of those measured at 0.2 eV or more had the right sign. The works were compared with those of 62 pairs, mostly from liquid drops on ceramics or glass and then raised by 28% (the median by which the solid metals' calculated surface energies exceed their liquids' measured surface tensions), and were 0.76 J/m² too high on average, most of all on nitrides, SiC and diamond, and their differences were worse than predicting none (1.04 against 0.54 J/m²). The dipole is unchecked. Where two metals' barriers were calculated to differ by 0.65 eV or more, the measured difference was typically a third of that, so a ranking of metals is the calculation's, and may not hold in real contacts. The 25 electron barriers that were calculated at 0.6 eV or less, with 1.5 eV or more for holes, were 0.5 eV too low on average. About a fifth of the library was added after this comparison: most of its magnets, ordered alloys and semimetals, every crystal of over 24 atoms, and those with Pr, Nd or a noble gas. Eleven electron barriers with those metals, seven of them Cr's, were then 0.77 eV off, or 0.43 without Cr on BN, which was 2.2 eV too low. Three more were stopped unfinished.", "properties": {"electron barrier": {"bar": "missed, with an error in a change of substrate of 0.63 eV, against a bar of 0.40 and 1.31 for predicting no change", "least_change_taken_as_resolved": "0.65 eV"}, "hole barrier": {"bar": "missed, with an error in a change of substrate of 0.80 eV, against a bar of 0.40 and 1.71 for predicting no change", "least_change_taken_as_resolved": "0.8 eV"}}, "failed": {"a barrier's change between two metals on one substrate": "an error of 0.44 eV, against a bar of 0.40 and 0.38 for predicting no change", "work of separation": "an error in a change of 1.04 J/m², against a bar of 0.45 and 0.54 for predicting no change"}}, "known_limit": "Against measurements of liquid metals on crystals with a gap, this method's works of separation did worse than predicting no change. They are those of ideal, clean faces, and can be many times the measured ones, above all on diamond, SiC and nitrides.", "no_result": "The band edges of bulk GeSb₄Te₇ couldn't be calculated, so no DFT was run on the interface. The electrons did not reach self-consistency.", "run_times": ["r²SCAN+rVV10 potentials and edges of a bulk crystal in our DFT code (12 atoms): 17 s on 16 vCPUs (AMD EPYC).", "HSE06 band edges of a bulk crystal in our DFT code (12 atoms): 36 s on 16 vCPUs (AMD EPYC).", "a step, with no result: 393 s on 16 vCPUs (AMD EPYC).", "structure search with the learned potential PET-MAD and D3 (144 atoms): 241 s on 16 vCPUs (AMD EPYC)."]}